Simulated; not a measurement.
{"material": "amorphous Si₇₁Al₂₂Ti₇ oxynitride with 14% N", "family": "silicate, aluminate and oxynitride glasses", "design": {"Al": 22, "Mg": 0, "Sr": 0, "La": 0, "Y": 0, "Sc": 0, "Ta": 0, "Ti": 7, "nitrogen": 14}, "nominal_atomic_percent": {"Si": 25.67, "Al": 7.95, "Ti": 2.53, "O": 54.91, "N": 8.94}, "method": "One small cell of this glass, which a learned potential quenched from the melt. r²SCAN in the DFT code relaxed the atoms without spin, in a cell whose volume the potential had set, and HSE06 was run on the result. A gap lies between a cell's highest filled and lowest empty levels at Γ, so tail and defect states count. The formation energy is from the elements' crystals and O₂ and N₂ molecules, with no correction. The quench is many orders of magnitude faster than any real melt's, and the glass has no hydrogen or pores, so a deposited film may be denser or lighter. This composition may crystallise, unmix or lose nitrogen when it is really melted.", "check_against_measurements": "None of these values has been checked against measurements.", "atoms_in_the_cell": {"Al": 7, "N": 7, "O": 44, "Si": 20, "Ti": 2}, "shows_crystalline_order": false, "formation_energy_ev_per_atom": -2.645, "r2scan_gap_ev": 2.133, "hse06_gap_ev": 3.311, "relaxation": {"converged": true, "steps": 12, "energy_change_ev": -0.148, "largest_force_left_ev_per_angstrom": 0.036}, "structure_from_the_learned_potential": {"cubic_cell_side_angstrom": 10.302, "positions_angstrom": {"Al": [[8.585, 3.978, 8.722], [6.564, 1.493, 8.284], [8.525, 4.969, 2.514], [8.294, 0.276, 2.724], [9.475, 4.116, 5.495], [0.156, 1.144, 4.899], [1.29, 3.509, 10.002]], "N": [[4.928, 2.187, 7.737], [0.481, 9.952, 5.969], [7.575, 6.735, 2.812], [9.694, 10.022, 9.501], [7.254, 4.99, 9.46], [10.258, 4.543, 9.253], [9.286, 6.974, 9.329]], "O": [[1.499, 2.188, 4.824], [0.918, 4.433, 5.986], [9.996, 0.864, 3.131], [3.611, 7.399, 9.792], [9.681, 5.761, 1.466], [4.901, 9.291, 3.825], [1.957, 8.783, 8.112], [7.05, 9.376, 2.218], [3.338, 6.506, 2.127], [9.218, 8.543, 1.361], [9.086, 2.376, 5.364], [8.889, 5.346, 4.382], [4.58, 1.065, 5.272], [3.616, 3.519, 5.719], [6.734, 7.313, 8.065], [2.507, 0.905, 7.541], [5.075, 5.569, 0.656], [7.017, 7.527, 0.279], [0.058, 7.201, 6.549], [7.435, 0.897, 4.069], [3.638, 3.094, 1.696], [3.106, 9.279, 5.802], [2.196, 4.502, 3.714], [5.673, 2.946, 0.143], [6.913, 0.352, 9.581], [6.304, 2.978, 5.409], [3.792, 1.199, 9.979], [9.449, 3.407, 2.77], [8.887, 4.597, 7.071], [7.296, 1.071, 6.772], [1.688, 5.011, 0.646], [5.649, 9.062, 6.362], [5.102, 0.825, 1.871], [1.032, 7.588, 10.284], [7.112, 4.226, 1.816], [8.33, 8.917, 6.755], [9.209, 8.162, 4.462], [1.892, 6.162, 8.243], [4.851, 8.442, 1.395], [2.496, 3.118, 8.869], [8.588, 1.285, 1.213], [8.288, 2.257, 8.991], [0.739, 2.326, 0.879], [7.074, 7.0, 5.51]], "Si": [[6.924, 8.116, 6.691], [2.119, 3.63, 5.088], [3.427, 1.86, 8.508], [6.293, 4.452, 0.467], [8.175, 6.873, 4.333], [9.73, 8.603, 5.982], [4.578, 9.755, 5.342], [4.549, 2.002, 0.878], [5.371, 9.614, 2.335], [7.477, 1.804, 5.383], [2.207, 7.524, 9.052], [9.901, 2.128, 1.962], [7.567, 6.661, 9.297], [9.802, 8.498, 10.084], [8.467, 0.774, 9.839], [0.096, 5.884, 0.065], [1.979, 9.833, 6.856], [7.738, 7.89, 1.677], [4.845, 2.476, 6.054], [4.298, 7.004, 0.908]], "Ti": [[0.296, 5.666, 7.498], [2.874, 4.747, 2.073]]}}, "structure_relaxed_by_dft": {"cubic_cell_side_angstrom": 10.302, "positions_angstrom": {"Al": [[8.587, 4.032, 8.698], [6.547, 1.519, 8.306], [8.522, 4.978, 2.525], [8.39, 0.128, 2.677], [9.49, 4.055, 5.437], [0.194, 1.095, 4.867], [1.28, 3.558, 9.989]], "N": [[4.936, 2.211, 7.695], [0.505, 9.919, 5.98], [7.543, 6.732, 2.869], [9.697, 10.089, 9.521], [7.232, 5.027, 9.438], [10.261, 4.642, 9.225], [9.192, 7.079, 9.415]], "O": [[1.558, 2.121, 4.785], [0.966, 4.361, 5.913], [10.052, 0.851, 3.094], [3.591, 7.395, 9.812], [9.644, 5.799, 1.471], [4.825, 9.27, 3.808], [1.956, 8.817, 8.151], [6.979, 9.366, 2.242], [3.308, 6.542, 2.135], [9.114, 8.658, 1.424], [9.129, 2.313, 5.358], [8.89, 5.327, 4.387], [4.602, 1.036, 5.266], [3.669, 3.492, 5.636], [6.671, 7.399, 8.124], [2.514, 0.933, 7.508], [5.029, 5.547, 0.708], [6.934, 7.476, 0.354], [0.059, 7.151, 6.593], [7.598, 0.689, 4.139], [3.584, 3.097, 1.602], [3.139, 9.254, 5.864], [2.205, 4.454, 3.651], [5.679, 2.959, 0.129], [6.927, 0.379, 9.582], [6.366, 2.879, 5.329], [3.803, 1.22, 9.927], [9.454, 3.41, 2.822], [8.976, 4.561, 7.036], [7.333, 1.066, 6.824], [1.661, 5.034, 0.666], [5.713, 9.081, 6.302], [5.049, 0.854, 1.873], [0.988, 7.612, 0.001], [7.132, 4.245, 1.785], [8.368, 8.885, 6.817], [9.231, 8.118, 4.514], [1.906, 6.194, 8.253], [4.807, 8.474, 1.372], [2.466, 3.144, 8.826], [8.561, 1.298, 1.248], [8.289, 2.315, 9.017], [0.649, 2.378, 0.823], [7.118, 6.952, 5.598]], "Si": [[6.942, 8.12, 6.718], [2.175, 3.572, 5.008], [3.426, 1.901, 8.472], [6.292, 4.466, 0.456], [8.172, 6.847, 4.383], [9.749, 8.573, 6.025], [4.585, 9.733, 5.338], [4.534, 2.021, 0.837], [5.315, 9.636, 2.334], [7.532, 1.698, 5.391], [2.188, 7.551, 9.085], [9.882, 2.143, 1.97], [7.504, 6.706, 9.327], [9.753, 8.58, 10.116], [8.466, 0.836, 9.849], [0.022, 5.966, 0.06], [2.0, 9.838, 6.874], [7.664, 7.878, 1.723], [4.894, 2.453, 6.004], [4.284, 7.013, 0.928]], "Ti": [[0.42, 5.576, 7.416], [2.883, 4.775, 2.019]]}}, "run_times": ["a learned potential's quench at 7 K/ps in LAMMPS, 4 melts to a run, 4 runs (401 atoms): 4,087 to 4,168 s each on 4 vCPUs (AMD EPYC).", "a learned potential's quench of 6 small cells in LAMMPS (80 atoms): 190 s on 4 vCPUs (AMD EPYC).", "r²SCAN relaxation, 6 runs (78 to 83 atoms): 17 to 73 s each on 16 vCPUs (AMD EPYC).", "r²SCAN single point, 6 runs (78 to 83 atoms): 5 to 17 s each on 16 vCPUs (AMD EPYC, Intel Xeon).", "HSE06 single point, 6 runs (78 to 83 atoms): 13 to 59 s each on 16 vCPUs (AMD EPYC, Intel Xeon)."]}